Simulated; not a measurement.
{"formula": "Ti11Sb5", "space_group": "I422", "property": "Bader charges", "method": {"name": "r²SCAN, with Bader's analysis of the density", "program": "our DFT code", "known_error": "In our tests on over 100 crystals, our DFT code's and VASP's mean charges of an element differed by 0.01 e in the median, and by about 0.3 e at most, in perchlorates, where our DFT code's match a calculation with all the electrons."}, "notes": ["Sites are numbered by element in the order of the structure's list, and are given only where an element's atoms differ by 0.05 e or more.", "A Bader charge is not an oxidation state: in a salt it's usually smaller, and in an alloy it also counts how the atoms share the space.", "Our own script averages the atoms' charges, and gives any maximum of the density on a bond between two like atoms of a non-metal or metalloid to those atoms.", "Electrons between the atoms, as in an electride, count as an atom's unless the density has a maximum there.", "The values leave out spin–orbit coupling."], "values": {"mean_charges_e": {"Ti": 0.79, "Sb": -1.74}, "charges_of_unlike_sites_e": {"Ti1": 0.02, "Ti2": 0.86, "Ti3": 0.87, "Sb1": -1.92, "Sb2": -1.7}, "mean_basin_volumes_Å3": {"Ti": 13.6, "Sb": 29.0}}, "structure": {"cell": {"a": 10.51, "c": 5.332}, "sites": [["Ti", "2a", 0, 0, 0], ["Ti", "4c", 0, 0.5, 0], ["Ti", "16k", 0.0771, 0.2225, 0.7654], ["Sb", "2b", 0, 0, 0.5], ["Sb", "8j", 0.3372, 0.8372, 0.25]], "relaxed_in": "r²SCAN", "starting_structure": "a guess, made by putting other elements into another crystal's structure, and relaxing or resizing it with learned potentials"}, "ground_state": {"method": "r²SCAN", "program": "our DFT code", "energy_above_hull_meV_per_atom": 20, "magnetic_order": "none"}, "run_times": {"this_property": ["Our DFT code, r²SCAN single point with Bader charges (16 atoms, 320 k-points): 90 s on 4 vCPUs (AMD EPYC)."]}}